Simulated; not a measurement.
{"series": "Adsorption of the dimethylaminosilanes on TiN(111), with a full layer of O in the places of the next N", "what_changes": "the number of amino groups", "about": "These values are gathered from the members' own records, and the series may have further members that aren't given here. A pair of members is compared in the methods that have both. The methods disagree on it if two put it in opposite orders, each by more than any stated margin, and it's otherwise too close to tell if one is within that margin. Signs are counted likewise. A percentage is null where the mean size is within the margin. Agreement between methods doesn't show that they're right.", "quantities": [{"quantity": "adsorption energy, in eV", "methods_and_checks": ["Plane-wave PAW DFT, with one adsorbate in a periodic slab's cell. A learned potential proposed the poses, r²SCAN+rVV10 relaxed the best, and the other functionals took its lowest structure, which they relaxed again on metals and left as it was elsewhere, so another form may be lower in them. Each value is for the lowest structure found in which the adsorbate stays whole, counted from the clean slab and the free adsorbate, and is negative for binding. A member that reacted in every start, or in effect in its lowest structure, is missing. Reactions weren't searched for and no barrier was calculated, so a member with no remark on a lower product may be only metastable too. Members can also differ in their cell, as each one's coverage shows, and unlike surfaces in their slab's thickness and in how fully they're ended."], "members": [{"member": "SiH4", "note": "1.1 per nm²; no bond to the surface; its class is unchecked against measurements", "r²SCAN+rVV10": -0.21, "rev-vdW-DF2": -0.19, "vdW-DF2": -0.21}, {"member": "SiH3(NMe2)", "note": "1.1 per nm²; N bonded to the surface's Ti at 2.12 Å, with 3 Ti–N bonds of the slab opened; its class is unchecked against measurements", "r²SCAN+rVV10": -0.97, "rev-vdW-DF2": -0.85, "vdW-DF2": -1.37}, {"member": "SiH(NMe2)3", "note": "1.1 per nm²; N bonded to the surface's Ti at 2.26 Å, with 3 Ti–N bonds of the slab opened; the search also met a lower product of a reaction, at -1.99 eV in r²SCAN+rVV10; its class is unchecked against measurements", "r²SCAN+rVV10": -1.48, "rev-vdW-DF2": -1.28, "vdW-DF2": -1.81}], "agreement": {"margin": 0.05, "all methods": {"on_each_member's_sign": {"agree": 3, "disagree": 0}, "on_each_pair's_order": {"agree": 3, "disagree": 0}}, "rev-vdW-DF2 against r²SCAN+rVV10": {"on_each_member's_sign": {"agree": 3, "disagree": 0}, "on_each_pair's_order": {"agree": 3, "disagree": 0}, "mean_difference": 0.113, "mean_absolute_difference_as_percent_of_the_mean_size": 12.8, "mean_absolute_difference_in_changes_between_members_as_percent_of_their_mean_size": 14.2}, "vdW-DF2 against r²SCAN+rVV10": {"on_each_member's_sign": {"agree": 3, "disagree": 0}, "on_each_pair's_order": {"agree": 3, "disagree": 0}, "mean_difference": -0.243, "mean_absolute_difference_as_percent_of_the_mean_size": 27.4, "mean_absolute_difference_in_changes_between_members_as_percent_of_their_mean_size": 31.5}}}]}